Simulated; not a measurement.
{"series": "added H, on bare bixbyite In₂O₃(111)", "what_changes": "the coverage", "about": "These values are gathered from the members' own records, and the series may have further members that aren't given here. A pair of members is compared in the methods that have both. The methods disagree on it if two put it in opposite orders, each by more than any stated margin, and it's otherwise too close to tell if one is within that margin. Signs are counted likewise. A percentage is null where the mean size is within the margin. Agreement between methods doesn't show that they're right.", "quantities": [{"quantity": "the mean energy of 1/2 H₂(g) → H(surface), in eV", "methods_and_checks": ["r²SCAN+rVV10, on the lowest structures that a search on learned potentials and DFT's relaxations found. A mean or a change counts from the starting surface. RPBE, rev-vdW-DF2 and HSE06 are single points on the r²SCAN+rVV10 structures and lattice, and of those only rev-vdW-DF2 has dispersion. The cell keeps the untreated lattice, so a modified layer can be strained. Energies have no zero-point, thermal or spin–orbit terms, and none is a barrier. These values haven't been checked against measurements."], "members": [{"member": "2.3 per nm², or 4 for each (1×1) cell of the unreconstructed face", "note": "The added atoms lie on the surface, and break none of its back bonds. Its own record lists a doubt.", "r²SCAN+rVV10": -0.6, "RPBE": -0.48, "rev-vdW-DF2": -0.63, "HSE06": -0.54}, {"member": "4.5 per nm², or 8 for each (1×1) cell of the unreconstructed face", "note": "Back bonds broken in the cell: 1. Added atoms that lie beneath a neighbour, other than H on N, O or a halogen: 0. Its own record lists a doubt.", "r²SCAN+rVV10": -0.39, "RPBE": -0.24, "rev-vdW-DF2": -0.37, "HSE06": -0.37}, {"member": "6.8 per nm², or 12 for each (1×1) cell of the unreconstructed face", "note": "Back bonds broken in the cell: 14. Added atoms that lie beneath a neighbour, other than H on N, O or a halogen: 0. Atoms other than H, N, O, S and halogens that lie over 1.2 Å from the starting places that they best match: 1 In (up to 4.7 Å; 1 lifted by over 1.5 Å, and at most 1.8). New bonds among the surface's own atoms: 4 In–O and 3 In–In. Its own record lists a doubt.", "r²SCAN+rVV10": -0.34, "RPBE": -0.31, "rev-vdW-DF2": -0.37, "HSE06": -0.4}, {"member": "10.1 per nm², or 18 for each (1×1) cell of the unreconstructed face", "note": "Back bonds broken in the cell: 23. Added atoms that lie beneath a neighbour, other than H on N, O or a halogen: 0. Atoms other than H, N, O, S and halogens that lie over 1.2 Å from the starting places that they best match: 2 In (up to 7.6 Å; 2 lifted by over 1.5 Å, and at most 2.4). New bonds among the surface's own atoms: 2 In–O and 6 In–In. Formed, and still on the surface: 2 H₂O (1 bonded to an atom of the surface). Its own record lists a doubt.", "r²SCAN+rVV10": -0.25, "RPBE": -0.26, "rev-vdW-DF2": -0.31, "HSE06": -0.35}, {"member": "13.5 per nm², or 24 for each (1×1) cell of the unreconstructed face", "note": "Back bonds broken in the cell: 26. Added atoms that lie beneath a neighbour, other than H on N, O or a halogen: 0. Atoms other than H, N, O, S and halogens that lie over 1.2 Å from the starting places that they best match: 3 In (up to 7.9 Å; 3 lifted by over 1.5 Å, and at most 2.4). New bonds among the surface's own atoms: 2 In–O and 7 In–In. Formed, and still on the surface: 4 H₂O (2 bonded to an atom of the surface). Its own record lists a doubt.", "r²SCAN+rVV10": -0.2, "RPBE": -0.2, "rev-vdW-DF2": -0.25, "HSE06": -0.29}, {"member": "20.3 per nm², or 36 for each (1×1) cell of the unreconstructed face", "note": "Back bonds broken in the cell: 33. Added atoms that lie beneath a neighbour, other than H on N, O or a halogen: 1. Atoms other than H, N, O, S and halogens that lie over 1.2 Å from the starting places that they best match: 4 In (up to 5.4 Å; 3 lifted by over 1.5 Å, and at most 3.4). New bonds among the surface's own atoms: 2 In–O and 5 In–In. Formed, and still on the surface: 7 H₂O (2 bonded to an atom of the surface). Its own record lists a doubt.", "r²SCAN+rVV10": -0.08, "RPBE": -0.08, "rev-vdW-DF2": -0.12, "HSE06": -0.16}], "agreement": {"margin": 0.03, "all methods": {"on_each_member's_sign": {"agree": 6, "disagree": 0}, "on_each_pair's_order": {"agree": 13, "disagree": 1, "too_close_to_tell": 1}}, "RPBE against r²SCAN+rVV10": {"on_each_member's_sign": {"agree": 6, "disagree": 0}, "on_each_pair's_order": {"agree": 13, "disagree": 1, "too_close_to_tell": 1}, "mean_difference": 0.0483, "mean_absolute_difference_as_percent_of_the_mean_size": 16.7, "mean_absolute_difference_in_changes_between_members_as_percent_of_their_mean_size": 36.5}, "rev-vdW-DF2 against r²SCAN+rVV10": {"on_each_member's_sign": {"agree": 6, "disagree": 0}, "on_each_pair's_order": {"agree": 14, "disagree": 0, "too_close_to_tell": 1}, "mean_difference": -0.0317, "mean_absolute_difference_as_percent_of_the_mean_size": 12.4, "mean_absolute_difference_in_changes_between_members_as_percent_of_their_mean_size": 14.4}, "HSE06 against r²SCAN+rVV10": {"on_each_member's_sign": {"agree": 6, "disagree": 0}, "on_each_pair's_order": {"agree": 13, "disagree": 0, "too_close_to_tell": 2}, "mean_difference": -0.0417, "mean_absolute_difference_as_percent_of_the_mean_size": 22.0, "mean_absolute_difference_in_changes_between_members_as_percent_of_their_mean_size": 35.3}}}, {"quantity": "the rise of the vacuum level over the slab's inside, in eV", "methods_and_checks": [{"for": ["2.3 per nm², or 4 for each (1×1) cell of the unreconstructed face"], "about": "r²SCAN+rVV10, on the lowest structures that a search on learned potentials and DFT's relaxations found. A mean or a change counts from the starting surface. RPBE, rev-vdW-DF2 and HSE06 are single points on the r²SCAN+rVV10 structures and lattice, and of those only rev-vdW-DF2 has dispersion. The cell keeps the untreated lattice, so a modified layer can be strained. Energies have no zero-point, thermal or spin–orbit terms, and none is a barrier. These values haven't been checked against measurements."}, {"for": ["4.5 per nm², or 8 for each (1×1) cell of the unreconstructed face", "6.8 per nm², or 12 for each (1×1) cell of the unreconstructed face", "10.1 per nm², or 18 for each (1×1) cell of the unreconstructed face", "13.5 per nm², or 24 for each (1×1) cell of the unreconstructed face", "20.3 per nm², or 36 for each (1×1) cell of the unreconstructed face"], "about": "r²SCAN+rVV10, on the lowest structures that a search on learned potentials and DFT's relaxations found. A mean or a change counts from the starting surface. RPBE, rev-vdW-DF2 and HSE06 are single points on the r²SCAN+rVV10 structures and lattice, and of those only rev-vdW-DF2 has dispersion. The cell keeps the untreated lattice, so a modified layer can be strained. Energies have no zero-point, thermal or spin–orbit terms, and none is a barrier. These values haven't been checked against measurements. A rebuilt layer's shift of levels depends on the structure that its search ended in, which all the methods share. In 76 such layers a second search moved it by a mean 22% (0.24 eV) in r²SCAN+rVV10, and by up to 2 eV, with a change of sign. It moved 78 plain overlayers' shifts by a mean 4%, and seven of those by 0.05 to 0.5 eV."}], "members": [{"member": "2.3 per nm², or 4 for each (1×1) cell of the unreconstructed face", "note": "Its own record lists a doubt.", "r²SCAN+rVV10": -0.81, "RPBE": -0.78, "rev-vdW-DF2": -0.81, "HSE06": -0.79}, {"member": "4.5 per nm², or 8 for each (1×1) cell of the unreconstructed face", "note": "Its own record lists a doubt.", "r²SCAN+rVV10": -0.85, "RPBE": -0.79, "rev-vdW-DF2": -0.86, "HSE06": -0.82}, {"member": "6.8 per nm², or 12 for each (1×1) cell of the unreconstructed face", "note": "Its own record lists a doubt.", "r²SCAN+rVV10": -1.16, "RPBE": -1.06, "rev-vdW-DF2": -1.17, "HSE06": -1.12}, {"member": "10.1 per nm², or 18 for each (1×1) cell of the unreconstructed face", "note": "Its own record lists a doubt.", "r²SCAN+rVV10": -1.07, "RPBE": -1.06, "rev-vdW-DF2": -1.24, "HSE06": -1.05}, {"member": "13.5 per nm², or 24 for each (1×1) cell of the unreconstructed face", "note": "Its own record lists a doubt.", "r²SCAN+rVV10": -1.26, "RPBE": -1.24, "rev-vdW-DF2": -1.44, "HSE06": -1.27}, {"member": "20.3 per nm², or 36 for each (1×1) cell of the unreconstructed face", "note": "Its own record lists a doubt.", "r²SCAN+rVV10": -0.89, "RPBE": -0.83, "rev-vdW-DF2": -1.05, "HSE06": -0.84}], "agreement": {"margin": 0.03, "all methods": {"on_each_member's_sign": {"agree": 6, "disagree": 0}, "on_each_pair's_order": {"agree": 12, "disagree": 1, "too_close_to_tell": 2}}, "RPBE against r²SCAN+rVV10": {"on_each_member's_sign": {"agree": 6, "disagree": 0}, "on_each_pair's_order": {"agree": 13, "disagree": 0, "too_close_to_tell": 2}, "mean_difference": 0.0467, "mean_absolute_difference_as_percent_of_the_mean_size": 4.6, "mean_absolute_difference_in_changes_between_members_as_percent_of_their_mean_size": 17.9}, "rev-vdW-DF2 against r²SCAN+rVV10": {"on_each_member's_sign": {"agree": 6, "disagree": 0}, "on_each_pair's_order": {"agree": 14, "disagree": 1}, "mean_difference": -0.0883, "mean_absolute_difference_as_percent_of_the_mean_size": 8.8, "mean_absolute_difference_in_changes_between_members_as_percent_of_their_mean_size": 45.5}, "HSE06 against r²SCAN+rVV10": {"on_each_member's_sign": {"agree": 6, "disagree": 0}, "on_each_pair's_order": {"agree": 13, "disagree": 0, "too_close_to_tell": 2}, "mean_difference": 0.025, "mean_absolute_difference_as_percent_of_the_mean_size": 2.8, "mean_absolute_difference_in_changes_between_members_as_percent_of_their_mean_size": 11.0}}}, {"quantity": "the energy to take off H₂O(g), in eV", "methods_and_checks": ["r²SCAN+rVV10. Each value is one local removal from the lowest structure that a search found, with ligands from within 5 Å. What stays behind was only relaxed, so a value is an upper bound, and can jump by several eV between members with the atom that was within reach and how well its hole heals. All the methods share those structures, so their agreement doesn't make such a jump a trend in etching. None has been checked against a measurement. RPBE, rev-vdW-DF2 and HSE06 are single points on the r²SCAN+rVV10 structures and lattice, and of those only rev-vdW-DF2 has dispersion. The cell keeps the untreated lattice, so a modified layer can be strained. Energies have no zero-point, thermal or spin–orbit terms, and none is a barrier."], "members": [{"member": "2.3 per nm², or 4 for each (1×1) cell of the unreconstructed face", "note": "Bonds cut: 3 In–O and 1 In–H. It had 1 of its 2 ligands, and took 1 from other atoms. Its own record lists a doubt.", "r²SCAN+rVV10": 1.68, "RPBE": 0.6, "rev-vdW-DF2": 1.11, "HSE06": 1.27}, {"member": "4.5 per nm², or 8 for each (1×1) cell of the unreconstructed face", "note": "Bonds cut: 3 In–O and 1 In–H. It had 1 of its 2 ligands, and took 1 from other atoms. Its own record lists a doubt.", "r²SCAN+rVV10": 1.64, "RPBE": 0.56, "rev-vdW-DF2": 1.07, "HSE06": 1.23}, {"member": "6.8 per nm², or 12 for each (1×1) cell of the unreconstructed face", "note": "Bonds cut: 2 In–O and 1 O–H. It had 1 of its 2 ligands, and took 1 from other atoms. With the rest in its lowest known form it would be 1.34 eV in r²SCAN+rVV10, by a run with a doubt. Its own record lists a doubt.", "r²SCAN+rVV10": 1.46, "RPBE": 0.82, "rev-vdW-DF2": 1.24, "HSE06": 1.08}, {"member": "10.1 per nm², or 18 for each (1×1) cell of the unreconstructed face", "note": "Bonds cut: 1 O–H and 1 In–H. It had 2 of its 2 ligands, but by the net change it left 1 of those behind, and took 1 from other atoms. Its own record lists a doubt.", "r²SCAN+rVV10": 0.68, "RPBE": -0.15, "rev-vdW-DF2": 0.32, "HSE06": 0.33}, {"member": "13.5 per nm², or 24 for each (1×1) cell of the unreconstructed face", "note": "Bonds cut: none. It had 2 of its 2 ligands already. Its own record lists a doubt.", "r²SCAN+rVV10": 0.74, "RPBE": 0.22, "rev-vdW-DF2": 0.66, "HSE06": 0.5}, {"member": "20.3 per nm², or 36 for each (1×1) cell of the unreconstructed face", "note": "Bonds cut: none. It had 2 of its 2 ligands already. Its own record lists a doubt.", "r²SCAN+rVV10": 0.98, "RPBE": 0.46, "rev-vdW-DF2": 0.89, "HSE06": 0.99}], "agreement": {"margin": 0.03, "all methods": {"on_each_member's_sign": {"agree": 5, "disagree": 1}, "on_each_pair's_order": {"agree": 13, "disagree": 2}}, "RPBE against r²SCAN+rVV10": {"on_each_member's_sign": {"agree": 5, "disagree": 1}, "on_each_pair's_order": {"agree": 13, "disagree": 2}, "mean_difference": -0.778, "mean_absolute_difference_as_percent_of_the_mean_size": 65.0, "mean_absolute_difference_in_changes_between_members_as_percent_of_their_mean_size": 57.1}, "rev-vdW-DF2 against r²SCAN+rVV10": {"on_each_member's_sign": {"agree": 6, "disagree": 0}, "on_each_pair's_order": {"agree": 13, "disagree": 2}, "mean_difference": -0.315, "mean_absolute_difference_as_percent_of_the_mean_size": 26.3, "mean_absolute_difference_in_changes_between_members_as_percent_of_their_mean_size": 49.3}, "HSE06 against r²SCAN+rVV10": {"on_each_member's_sign": {"agree": 6, "disagree": 0}, "on_each_pair's_order": {"agree": 15, "disagree": 0}, "mean_difference": -0.297, "mean_absolute_difference_as_percent_of_the_mean_size": 25.1, "mean_absolute_difference_in_changes_between_members_as_percent_of_their_mean_size": 32.3}}}]}